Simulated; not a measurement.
{"formula": "Ni6ZnIn", "space_group": "P4/mmm", "property": "magnetocrystalline anisotropy and orbital moments", "method": {"name": "r²SCAN with spin–orbit coupling, in the projected form, by second variation, summed by tetrahedra, without the spins' canting", "program": "dft", "known_error": "On 20 ferromagnetic metals in our tests, given their measured structures and orders, it had the measured easy direction for 16 and the anisotropy constant within a factor of two for 10, but another order can reverse its sign. r²SCAN has no unique form for spins that can tilt. On 60 random magnets with small cells, in the DFT code but with smearing, older PAW data and coarser k-meshes, the spin–orbit part in its multicollinear form, which we trust less, differed from the projected form's by a median of 21%, and had the other sign for 6."}, "notes": ["The anisotropy field is 2K/M, the magnetic hardness is √(K/μ₀M²), and the bound on the energy product is for a coercivity as large as that field.", "The anisotropy is for 0 K, and includes the dipolar energy. We haven't tested the orbital moments against measurements.", "An element's sites are numbered as they come in the structure.", "The remaining notes are on the crystal's structure and ground state.", "r²SCAN can give a metal moments that are too large, or that the real one lacks, and can choose the wrong order."], "structure": {"cell": {"a": 3.641, "c": 7.143}, "sites": [["Ni", "1a", 0, 0, 0], ["Ni", "1b", 0, 0, 0.5], ["Ni", "4i", 0, 0.5, 0.2352], ["Zn", "1c", 0.5, 0.5, 0], ["In", "1d", 0.5, 0.5, 0.5]], "relaxed_in": "r²SCAN", "starting_structure": "a guess, made by putting other elements into a known structure and scaling its cell"}, "values": {"anisotropy_constant_MJ_per_m3": 0.09, "anisotropy_energy_meV_per_magnetic_atom": 0.0088, "easy_axis": "c", "direction_is_clear_of_the_k_point_error": true, "anisotropy_field_T": 0.75, "magnetic_hardness_parameter": 1.12, "bound_on_the_energy_product_kJ_per_m3": 18, "spin_magnetisation_T": 0.3, "orbital_moments_μB": {"spins along c": {"Ni1": 0.047, "Ni2": 0.021, "Ni3": 0.029}, "spins along a": {"Ni1": 0.039, "Ni2": 0.021, "Ni3": 0.03}}}, "ground_state": {"method": "r²SCAN", "program": "dft", "energy_above_hull_meV_per_atom": 52, "magnetic_order": "ferromagnetic"}, "notes_on_the_results": {"notes": ["Spin–orbit coupling is added to the collinear state by second variation. In r²SCAN the spin moments within atomic spheres are Ni1 0.59, Ni2 0.35, Ni3 0.47 μB.", "The easy axis is c. Spins at right angles to it, along a, cost 0.0088 meV per magnetic atom more, so K = 0.090 MJ/m³, to within about 0.041 from the k-points and how they are summed.", "In meV per magnetic atom, the energy along a less that along c is made of +0.0058 from spin–orbit coupling in second variation with smearing, +0.0031 from removing the smearing and −0.0001 from the dipolar fields between the atoms (without a sample's shape). Half the change in each element's spin–orbit energy is Ni +0.0040, Zn −0.0005, In +0.0019. That splits what two elements cause together equally between them, and would add up to the first part if second order were exact. The shares leave out what removing the smearing adds, so they are at best a rough guide to which element causes the anisotropy.", "Orbital moments are means over a site's atoms, projected on orthogonalised (Löwdin) atomic orbitals, in second variation, and positive where parallel to the atom's spin.", "The dipolar part is summed over the spin density of the run without spin–orbit coupling. It leaves out each atom's field on itself, taking an atom to be all the points that lie nearest to it. With touching spheres as the atoms, it would be +0.0000 meV per magnetic atom, in place of −0.0001.", "In its projected form, r²SCAN sees the spin density only along the direction that is being tested, so a tilt of the spins away from that direction has no exchange field. Symmetry lets the spins cant when they lie along some of these directions. The projected form leaves out the energy of that canting, which can exceed the whole anisotropy, and reverse its sign.", "The finest k-mesh has 3,456 points. The directions' energies are summed on it by tetrahedra, which have no smearing but converge more slowly with the k-mesh. The density, the spin and orbital moments and the elements' shares have a Gaussian smearing of 0.1 eV. The PAW data and the cutoff, of 528 eV, are the defaults of the DFT code."]}, "run_times": {"this_property": ["r²SCAN single point (8 atoms, 432 k-points, spin-polarised): 20 s on 4 vCPUs (Intel Xeon).", "NumPy and SciPy, dipolar sum over the spin density: 4 s on 4 vCPUs (Intel Xeon).", "r²SCAN single point with force-theorem magnetic anisotropy, continued from the converged state (8 atoms, 432 k-points, 3,456-point k-mesh for the non-self-consistent bands, spin-polarised): 3.1 min on 4 vCPUs (Intel Xeon).", "Together these used 14 vCPU-minutes."]}}